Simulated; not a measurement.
{"formula": "Cu11Ga9", "space_group": "C2/m", "property": "plasma frequency and Fermi velocity", "method": {"name": "r²SCAN", "program": "The DFT code and BoltzTraP2 26.3.1", "known_error": "In our tests on 28 metals, its plasma frequencies missed the measured ones by 13% in the median and were mostly too high, most of all in the magnets Fe and FeSn, at 1.7 and 2.6 times the measured."}, "notes": ["BoltzTraP2 interpolated the bands from 4730 irreducible k-points. The sums over the Fermi surface are at 300 K, without spin–orbit coupling. The plasma frequency is Drude's, unscreened. All electrons are taken to have one mean free path λ, which isn't calculated. Correlations that make electrons heavier are left out."], "structure": {"cell": {"a": 11.936, "b": 4.055, "c": 12.041, "beta": 110.17}, "sites": [["Cu", "2a", 0, 0, 0], ["Cu", "4i", 0.027, 0, 0.6362], ["Cu", "4i", 0.1146, 0, 0.869], ["Cu", "4i", 0.2511, 0, 0.7495], ["Cu", "4i", 0.3896, 0, 0.6342], ["Cu", "4i", 0.476, 0, 0.8663], ["Ga", "2d", 0, 0.5, 0.5], ["Ga", "4i", 0.1221, 0, 0.2378], ["Ga", "4i", 0.177, 0, 0.5178], ["Ga", "4i", 0.3286, 0, 0.9806], ["Ga", "4i", 0.3679, 0, 0.248]], "relaxed_in": "r²SCAN", "starting_structure": "a guess, made by putting other elements into another crystal's structure, and relaxing or resizing it with learned potentials"}, "values": {"plasma_frequency_eV": 6.42, "rms_fermi_velocity_1e5_m_per_s": 9.76, "resistivity_times_mean_free_path_1e-16_ohm_m2": 12.1, "lowest_plasma_frequency_eV": 5.6, "highest_plasma_frequency_eV": 7.22, "resistivity_times_mean_free_path_along_best_axis_1e-16_ohm_m2": 9.78, "resistivity_times_mean_free_path_along_worst_axis_1e-16_ohm_m2": 15.3}, "ground_state": {"method": "r²SCAN", "program": "dft", "energy_above_hull_meV_per_atom": 5, "magnetic_order": "none"}, "notes_on_the_results": {"notes": ["The plasma frequency is 7.22 eV along b, 6.33 at 14° from [101] and 5.60 at 14° from [10−1], with a root mean square of 6.42. On their own k-mesh, these sums have 0.23 states per eV and atom at the Fermi level.", "The resistivity times λ is 9.78 × 10⁻¹⁶ Ω m² along b, 12.4 at 16° from the normal to the bc plane and 15.3 at 16° from c, with a harmonic mean of 12.1."]}, "run_times": {"this_property": ["r²SCAN single point with band energies, 18 runs (20 atoms, 180 k-points): from 26 s (bands at 82 k-points) to 2.6 min (bands at 558 k-points) on 16 vCPUs (Intel Xeon), summing to 27 min.", "BoltzTraP2, band interpolation and Boltzmann transport, 4 runs (20 atoms, 10 bands): from 11 s (82 irreducible k-points) to 23 s (1,675 irreducible k-points) on 4 vCPUs (AMD EPYC), summing to 69 s.", "BoltzTraP2, band interpolation and Boltzmann transport (20 atoms, 10 bands, 4,730 irreducible k-points): 94 s on 32 vCPUs (AMD EPYC).", "Together these used 8.2 vCPU-hours."]}}